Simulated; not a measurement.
{"reaction": "GeH4 + CH3C(O)OH → GeH3OC(CH3)(O) + H2", "what": "Protolysis in the gas: the CH3C(O)O of CH3C(O)OH takes the place of H on Ge, and that leaves with its H.", "about": "One reaction of two uncharged molecules in the gas. The first is a precursor for atomic layer or chemical vapour deposition, a fragment of one or the product of its earlier exchanges, and the other a co-reactant, etchant, by-product or radical that it may meet. Such reactions run where doses overlap, and are only analogues of those on a surface. The reaction was listed by rule, so the same pair may react faster in another way, and its molecules may never have been made. Each is taken as a monomer, though some, such as BH3 and many of Al's, dimerise. Formulas show which atoms are joined, and no multiple bonds.", "method": {"program": "PySCF 2.15.1, in Gaussian basis sets with density fitting. Elements beyond Kr have scalar-relativistic core potentials, and lighter ones no relativity.", "search": "The learned potential OrbMol-v2 searched each molecule's shapes, conformers and spins. It sought the path from random guesses with the bonds half made, and by drawing the free molecules together, and followed each saddle down on both sides. Isomers of one complex are taken to interconvert freely.", "structures": "The lowest few forms of each molecule and the lowest path's saddles were relaxed in ωB97X-D3(BJ), in def2-TZVP with def2-SVP on C and H. So were that path's intermediates, and the reactants' complex and the deepest one where the potential binds them by over 34 kJ/mol, in one whole spin. That functional also gave the harmonic vibrations (by finite differences), the dipoles, the Mayer bond orders and the Hirshfeld charges, whose free atoms are spherical, spin-restricted Hartree–Fock ones.", "energies": "Single points on those structures in def2-TZVPD, with no counterpoise correction. ωB97M-V is the main method, and each molecule has the spin that is lowest in it. Open shells are unrestricted, and so is a singlet saddle, pair's complex or molecule with a partly filled d shell, where ωB97X-D3(BJ) finds that lower. Those states were tested for stability only in that functional, from which the others start. The d⁰ molecules of Cr, Ru and Os were tested too, unless a doubt says otherwise, but are taken as open shells only where all four functionals prefer that by 8 kJ/mol or more, since exact exchange favours it. Other singlet molecules are restricted and untested. r²SCAN has no exact exchange, and usually puts barriers too low. Spin–orbit coupling is left out, but for the levels of free O, OH and halogen atoms, which are from separate first-order PBE0 runs in our DFT code.", "CCSD(T)": "On restricted Hartree–Fock orbitals with a frozen core, in def2-TZVPP, plus MP2's change on going to def2-QZVPP. It isn't extrapolated to a complete basis. Transition metals' outer s and p shells, and the d shells of Ga to Br and In to I, are correlated in these valence bases with no counterpoise correction, which overbinds their saddles and complexes (by up to 26 kJ/mol, or 39%, in a few tests in MP2).", "thermal_terms": "Ideal gases at 1 bar, of rigid rotors with unscaled harmonic vibrations, each in one conformer. The entropy of modes under about 100 cm⁻¹ is damped by Grimme's formula. All the methods share these terms.", "rates": "Transition-state theory from the free reactants over each saddle, with Eckart's tunnelling. That is in series with their meeting, as hard spheres 5 Å across, and with the products' parting, by detailed balance with such a meeting (or for a single product, with its falling apart at kT/h). They're forward rates, in the limit of high pressure, with any complex in a steady state. An error of 10 kJ/mol changes one eightfold at 300 °C. The shared entropies' error can be tenfold too, and isn't in the spread."}, "known_errors": ["Against measurements on small molecules, ωB97M-V missed three of our five marks. Its reaction enthalpies are off by 7 kJ/mol on average (8%) in 27 cases with no transition metal, which passed, and by 20 (24%) in 14 with one, which missed. Its 16 rates of abstraction are off threefold on average, which passed. Its 12 other rates are off twentyfold, and their changes between like cases by 106%, which missed. The worst are its only two of transition metals: Ti(NMe2)4 with NH3 is ten million times too slow, for no known reason, and Fe(CO)4 with H2, which changes spin, 20,000 times too fast. Its 20 activation energies are off by 7 kJ/mol (42%), which missed. In that order CCSD(T), which lacks that Ti case, is off by 6%, 16%, elevenfold, eightfold and 21%. Four more cases have no calculated rate. Nearly all the rates are of silanes and germanes, and none is of Mo, W, Ru, Rh or Ir, nor of an exchange between centres, a silylation, an addition to an oxo or a transfer of O.", "In 47 random cases with a rate, most of them small, a separate search from other random starts gave one over ten times higher in 1 (2%), by 300,000 times, and over ten times lower in 2.", "DFT refines only the potential's lowest saddle for a stage, unless that fails. "], "molecules": {"GeH4": {"spin": "singlet", "reacting_bonds": ["Ge–H 1.53 Å, order 0.96"], "charges_e": ["Ge +0.24"], "dipole_D": 0.0, "symmetry_number": 12}, "CH3C(O)OH": {"spin": "singlet", "reacting_bonds": ["H–O 0.97 Å, order 0.95"], "dipole_D": 1.77, "symmetry_number": 1}, "GeH3OC(CH3)(O)": {"spin": "singlet", "reacting_bonds": ["Ge–O 1.83 Å, order 0.82; summed over that group's 2 donor atoms, 0.91"], "charges_e": ["Ge +0.39"], "dipole_D": 1.56, "symmetry_number": 1}, "H2": {"spin": "singlet", "reacting_bonds": ["H–H 0.76 Å, order 1.00"], "dipole_D": 0.0, "symmetry_number": 2}}, "reaction_enthalpy_at_298_K_kJ_mol": {"ωB97M-V": -23.5, "PW6B95-D3(BJ)": -24.1, "PBE0-D3(BJ)": -16.9, "r²SCAN-D4": -26.4, "CCSD(T)": -25.1, "range": "9.5 kJ/mol, 41% of their mean size", "signs": "agree"}, "of_which_zero_point_kJ_mol": -15.8, "reaction_entropy_at_298_K_J_mol_K": -25.5, "ωB97M-V_reaction_free_energy_at_1_bar_kJ_mol": {"100 °C": -14.0, "200 °C": -11.9, "300 °C": -10.2, "400 °C": -8.8}, "paths": [{"whole_spin": "singlet", "tries": 192, "path": "The lowest found. A lower one may exist.", "stages": [{"saddle_between": "the reactants' complex and the products' complex, by descents in DFT", "imaginary_mode_cm-1": "1053i", "enthalpy_over_the_free_reactants_at_298_K_kJ_mol": {"ωB97M-V": 149.4, "PW6B95-D3(BJ)": 145.3, "PBE0-D3(BJ)": 136.2, "r²SCAN-D4": 127.0, "CCSD(T)": 157.2, "range": "30.2 kJ/mol, 21% of their mean size", "signs": "agree"}, "of_which_zero_point_kJ_mol": -5.7, "entropy_at_298_K_J_mol_K": -136.7, "parting": ["Ge–H 1.83 Å, order 0.42", "H–O 1.29 Å, order 0.35"], "forming": ["Ge–O 2.04 Å, order 0.51; summed over that group's 2 donor atoms, 0.53", "H–H 0.95 Å, order 0.52"], "other_bonds_between_the_two": ["Ge–H 2.31 Å, order 0.14"], "charge_on_the_first_reactants_atoms_e": 0.07, "structure_Å": "Ge 0.00 0.00 0.00; H 0.47 0.50 -1.39; H -0.59 -1.43 0.98; H 1.32 -0.52 0.64; H -0.62 1.10 0.87; C -3.80 -1.35 -1.63; H -3.98 -0.45 -2.23; H -3.50 -2.16 -2.31; H -4.71 -1.65 -1.09; C -2.68 -1.10 -0.66; O -1.65 -0.50 -1.09; O -2.78 -1.52 0.53; H -1.54 -1.45 0.91"}]}], "rates": {"°C": [100, 200, 300, 400], "log10_rate_constant_cm3_per_molecule_and_s": {"ωB97M-V": [-34.2, -29.7, -26.8, -24.7], "PW6B95-D3(BJ)": [-33.6, -29.3, -26.4, -24.4], "PBE0-D3(BJ)": [-32.3, -28.3, -25.6, -23.7], "r²SCAN-D4": [-31.0, -27.3, -24.7, -22.9], "CCSD(T)": [-35.3, -30.6, -27.5, -25.3], "range": [4.3, 3.3, 2.8, 2.4]}, "ωB97M-V_log10_chance_per_collision": [-24.7, -20.4, -17.5, -15.4], "ωB97M-V_limited_at_300_°C_by": "a saddle", "ωB97M-V_tunnelling_factor_at_the_highest_saddle": [2.2, 1.6, 1.4, 1.3]}, "run_times": ["search over shapes, conformers and spins, with the learned potential OrbMol-v2, 4 runs (2 to 11 atoms): 10 to 42 s each on 4 vCPUs (AMD EPYC, Intel Xeon).", "ωB97X-D3(BJ) relaxations and vibrations, and single points in four functionals, in PySCF, 3 runs (2 to 8 atoms): 8 to 142 s each on 4 vCPUs (AMD EPYC).", "ωB97X-D3(BJ) relaxations and vibrations, and single points in four functionals, in PySCF (11 atoms): 324 s on 8 vCPUs (AMD EPYC).", "search for a reaction's path, with the learned potential OrbMol-v2, 2 runs (13 atoms): 216 to 485 s each on 16 vCPUs (AMD EPYC).", "ωB97X-D3(BJ) saddle search and vibrations, and single points in four functionals, in PySCF (13 atoms): 835 s on 8 vCPUs (AMD EPYC).", "CCSD(T) in a triple-zeta basis, and MP2 in that and a quadruple-zeta one, in PySCF, 2 runs (11 to 13 atoms): 729 to 872 s each on 16 vCPUs (AMD EPYC).", "CCSD(T) in a triple-zeta basis, and MP2 in that and a quadruple-zeta one, in PySCF, 2 runs (2 to 5 atoms): 4 to 44 s each on 4 vCPUs (AMD EPYC).", "CCSD(T) in a triple-zeta basis, and MP2 in that and a quadruple-zeta one, in PySCF (8 atoms): 94 s on 8 vCPUs (AMD EPYC)."]}